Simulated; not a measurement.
{"reaction": "Mo(CH2CHCHCH2)2 + SiH4 → MoH(CH2CHCHCH2)2(SiH3)", "what": "Oxidative addition in the gas: the metal inserts into the Si–H bond of SiH4.", "abbreviations": {"CH2CHCHCH2": "butadiene"}, "about": "One reaction of two uncharged molecules in the gas. The first is a precursor for atomic layer or chemical vapour deposition, a fragment of one or the product of its earlier exchanges, and the other a co-reactant, etchant, by-product or radical that it may meet. Such reactions run where doses overlap, and are only analogues of those on a surface. The reaction was listed by rule, so the same pair may react faster in another way, and its molecules may never have been made. Each is taken as a monomer, though some, such as BH3 and many of Al's, dimerise. Formulas show which atoms are joined, and no multiple bonds.", "method": {"program": "PySCF 2.15.1, in Gaussian basis sets with density fitting. Elements beyond Kr have scalar-relativistic core potentials, and lighter ones no relativity.", "search": "The learned potential OrbMol-v2 searched each molecule's shapes, conformers and spins. It sought the path from random guesses with the bonds half made, and by drawing the free molecules together, and followed each saddle down on both sides. Isomers of one complex are taken to interconvert freely.", "structures": "The lowest few forms of each molecule and the lowest path's saddles were relaxed in ωB97X-D3(BJ), in def2-TZVP with def2-SVP on C and H. So were that path's intermediates, and the reactants' complex and the deepest one where the potential binds them by over 34 kJ/mol, in one whole spin. That functional also gave the harmonic vibrations (by finite differences), the dipoles, the Mayer bond orders and the Hirshfeld charges, whose free atoms are spherical, spin-restricted Hartree–Fock ones.", "energies": "Single points on those structures in def2-TZVPD, with no counterpoise correction. ωB97M-V is the main method, and each molecule has the spin that is lowest in it. Open shells are unrestricted, and so is a singlet saddle, pair's complex or molecule with a partly filled d shell, where ωB97X-D3(BJ) finds that lower. Those states were tested for stability only in that functional, from which the others start. The d⁰ molecules of Cr, Ru and Os were tested too, unless a doubt says otherwise, but are taken as open shells only where all four functionals prefer that by 8 kJ/mol or more, since exact exchange favours it. Other singlet molecules are restricted and untested. r²SCAN has no exact exchange, and usually puts barriers too low. Spin–orbit coupling is left out, but for the levels of free O, OH and halogen atoms, which are from separate first-order PBE0 runs in our DFT code.", "thermal_terms": "Ideal gases at 1 bar, of rigid rotors with unscaled harmonic vibrations, each in one conformer. The entropy of modes under about 100 cm⁻¹ is damped by Grimme's formula. All the methods share these terms.", "rates": "Transition-state theory from the free reactants over each saddle, with Eckart's tunnelling. That is in series with their meeting, as hard spheres 5 Å across, and with the products' parting, by detailed balance with such a meeting (or for a single product, with its falling apart at kT/h). They're forward rates, in the limit of high pressure, with any complex in a steady state. An error of 10 kJ/mol changes one eightfold at 300 °C. The shared entropies' error can be tenfold too, and isn't in the spread."}, "known_errors": ["Against measurements on small molecules, ωB97M-V missed three of our five marks. Its reaction enthalpies are off by 7 kJ/mol on average (8%) in 27 cases with no transition metal, which passed, and by 20 (24%) in 14 with one, which missed. Its 16 rates of abstraction are off threefold on average, which passed. Its 12 other rates are off twentyfold, and their changes between like cases by 106%, which missed. The worst are its only two of transition metals: Ti(NMe2)4 with NH3 is ten million times too slow, for no known reason, and Fe(CO)4 with H2, which changes spin, 20,000 times too fast. Its 20 activation energies are off by 7 kJ/mol (42%), which missed. In that order CCSD(T), which lacks that Ti case, is off by 6%, 16%, elevenfold, eightfold and 21%. Four more cases have no calculated rate. Nearly all the rates are of silanes and germanes, and none is of Mo, W, Ru, Rh or Ir, nor of an exchange between centres, a silylation, an addition to an oxo or a transfer of O.", "In 47 random cases with a rate, most of them small, a separate search from other random starts gave one over ten times higher in 1 (2%), by 300,000 times, and over ten times lower in 2.", "DFT refines only the potential's lowest saddle for a stage, unless that fails. "], "molecules": {"Mo(CH2CHCHCH2)2": {"spin": "triplet", "other_spins_over_it_kJ_mol": {"singlet": {"ωB97M-V": 16.9, "PW6B95-D3(BJ)": 13.1, "PBE0-D3(BJ)": 21.9, "r²SCAN-D4": 23.2}}, "charges_e": ["Mo +0.45"], "dipole_D": 1.31, "symmetry_number": 2}, "SiH4": {"spin": "singlet", "reacting_bonds": ["Si–H 1.48 Å, order 0.96"], "charges_e": ["Si +0.29"], "dipole_D": 0.0, "symmetry_number": 12}, "MoH(CH2CHCHCH2)2(SiH3)": {"spin": "singlet", "reacting_bonds": ["Mo–Si 2.48 Å, order 0.84", "Mo–H 1.70 Å, order 0.66"], "charges_e": ["Mo +0.44"], "dipole_D": 2.28, "symmetry_number": 1}}, "the_parted_bond_in_the_product": "Si–H 1.88 Å, order 0.24", "reaction_enthalpy_at_298_K_kJ_mol": {"ωB97M-V": -144.2, "PW6B95-D3(BJ)": -150.3, "PBE0-D3(BJ)": -151.2, "r²SCAN-D4": -146.6, "range": "7.0 kJ/mol, 5% of their mean size", "signs": "agree"}, "of_which_zero_point_kJ_mol": 16.3, "reaction_entropy_at_298_K_J_mol_K": -174.5, "ωB97M-V_reaction_free_energy_at_1_bar_kJ_mol": {"100 °C": -79.1, "200 °C": -61.8, "300 °C": -44.7, "400 °C": -27.8}, "paths": [{"whole_spin": "singlet", "tries": 76, "path": "The lowest found. A lower one may exist.", "stages": [{"no_barrier": "On the potential the free reactants can fall together into the product with no barrier. ωB97X-D3(BJ) single points at 23 places on that approach, from +70 to -188 kJ/mol over those molecules in their lowest spins, show none over 4 kJ/mol, though one between two of them wouldn't show, and that functional and basis tend to bind more than ωB97M-V does."}]}, {"whole_spin": "triplet", "tries": 284, "path": "The lowest found. A lower one may exist.", "stages": [{"saddle_between": "an intermediate with both the old and the new bonds and the product, by descents in DFT", "imaginary_mode_cm-1": "104i", "enthalpy_over_the_free_reactants_at_298_K_kJ_mol": {"ωB97M-V": -18.7, "PW6B95-D3(BJ)": -15.4, "PBE0-D3(BJ)": -18.2, "r²SCAN-D4": -10.9, "range": "7.8 kJ/mol, 49% of their mean size", "signs": "agree"}, "of_which_zero_point_kJ_mol": 7.3, "entropy_at_298_K_J_mol_K": -145.2, "parting": ["Si–H 1.60 Å, order 0.59"], "forming": ["Mo–Si 2.73 Å, order 0.42", "Mo–H 1.84 Å, order 0.35"], "charge_on_the_first_reactants_atoms_e": 0.04, "spin_on_them": 1.83, "structure_Å": "Mo 0.00 0.00 0.00; C -0.94 1.58 1.26; H -0.86 1.58 2.35; H -1.98 1.66 0.89; C 0.10 2.22 0.51; H 0.98 2.65 1.00; C 0.10 2.08 -0.90; H 0.99 2.41 -1.44; C -0.92 1.32 -1.56; H -0.80 1.18 -2.64; H -1.97 1.45 -1.26; C 0.31 -1.18 1.99; H -0.68 -1.07 2.44; H 1.15 -0.97 2.66; C 0.51 -2.05 0.91; H 1.51 -2.46 0.73; C -0.46 -2.21 -0.11; H -0.22 -2.83 -0.98; C -1.68 -1.45 -0.05; H -2.34 -1.50 -0.91; H -2.19 -1.36 0.92; Si 1.44 -0.93 -2.13; H 0.23 -1.31 -2.89; H 1.65 -0.06 -0.81; H 2.24 -0.03 -3.00; H 2.24 -2.15 -1.84"}]}], "rates": {"whole_spin": "singlet", "no_saddle": "The methods enter only by the reaction's free energy, so their agreement says nothing of the rate's error.", "°C": [100, 200, 300, 400], "log10_rate_constant_cm3_per_molecule_and_s": {"hard spheres": [-9.4, -9.3, -9.3, -9.2]}, "ωB97M-V_log10_chance_per_collision": [0.0, 0.0, 0.0, 0.0], "ωB97M-V_limited_at_300_°C_by": "the reactants' meeting, so this is only a ceiling, and the need to line up can make the real rate far lower"}, "doubts": ["A single product has to lose its energy in collisions, so at a reactor's low pressure the rate can be far lower, or the product may fall apart in another way.", "Some of these results are doubtful; see the notes after them."], "notes_on_the_results": {"doubts": ["DFT didn't confirm the potential's lowest saddle for a stage of the triplet path, so the one given is from its next, which was up to 39 kJ/mol higher.", "In DFT the triplet path stops at an intermediate, and the rest of the way wasn't followed, so a higher saddle may have been missed.", "The rate is the singlet path's, which the reactants in their lowest spins can reach only by a change of spin. That crossing wasn't calculated, and can make it far slower.", "The triplet path, which the reactants enter with no crossing, gives a log10 rate constant of -12.0 at 300 °C in ωB97M-V, which is what would remain if they never crossed on the way in.", "In the product the parted bond is only 0.40 Å longer than it was, so some of it remains, as a bridge or as in a σ complex."]}, "run_times": ["search over shapes, conformers and spins, with the learned potential OrbMol-v2, 2 runs (5 to 21 atoms): 13 to 159 s each on 4 vCPUs (Intel Xeon).", "ωB97X-D3(BJ) relaxations and vibrations, and single points in four functionals, in PySCF (21 atoms): 2,442 s on 16 vCPUs (AMD EPYC).", "ωB97X-D3(BJ) relaxations and vibrations, and single points in four functionals, in PySCF (5 atoms): 24 s on 4 vCPUs (AMD EPYC).", "search over shapes, conformers and spins, with the learned potential OrbMol-v2 (26 atoms): 260 s on 16 vCPUs (AMD EPYC).", "ωB97X-D3(BJ) relaxations and vibrations, and single points in four functionals, in PySCF (26 atoms): 6,755 s on 8 vCPUs (AMD EPYC).", "search for a reaction's path, with the learned potential OrbMol-v2, 3 runs (26 atoms): 1,310 to 2,855 s each on 16 vCPUs (AMD EPYC).", "ωB97X-D3(BJ) single points along a path, in PySCF (26 atoms): 2,031 s on 8 vCPUs (AMD EPYC).", "ωB97X-D3(BJ) saddle search and vibrations, and single points in four functionals, in PySCF (26 atoms): 21,451 s on 8 vCPUs (AMD EPYC).", "ωB97X-D3(BJ) relaxation of a complex, its vibrations, and single points in four functionals, in PySCF (26 atoms): 6,602 s on 8 vCPUs (AMD EPYC)."]}